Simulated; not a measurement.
{"material": "Pm-3m LaMg(100) on R-3m Sr₂NI(10-11)", "family": "metals on semiconductors and insulators", "design": {"substrate": "Sr2NI", "film": "LaMg", "fit": 1}, "method": "One abrupt interface between two stoichiometric slabs in vacuum, at 0 K, with the film strained to the substrate. Indices are on the axes of each space group's standard setting. Each crystal was relaxed beforehand in r²SCAN+rVV10 in VASP. The learned potential PET-MAD ranked its faces and endings, and with D3 chose the arrangement, and but for magnetic metals and some other magnets set the film's thinning and inner displacements and each slab's far face, which DFT holds as they are. r²SCAN+rVV10 in our DFT code (PAW, 480 eV, dipole correction) relaxed up to 6 Å on each side of the interface, and the same atoms of each slab alone, for up to three pairs of endings. The values are those of the pair with the highest work of separation less the cost of its two cuts, which is the potential's less what the bare slabs gain in DFT. Band edges are those of the unstrained bulk crystals in HSE06, plus any spin–orbit shift from r²SCAN in VASP, lined up by the atoms' potentials in each slab's middle, and followed to the interface along any field there.", "check_against_measurements": {"summary": "The barriers were compared with published measurements on 249 pairs, whatever face was measured and with a pair's two barriers related by its measured gap, and were 0.45 eV off for electrons and 0.53 for holes (root mean square), with the largest misses on wide gaps. Their differences between two substrates under one metal beat predicting none, though for electrons only narrowly without the gaps of over 5 eV, but those between two metals on one substrate didn't: they were 0.44 eV off against 0.38, though 70% of those measured at 0.2 eV or more had the right sign. The works were compared with those of 62 pairs, mostly from liquid drops on ceramics or glass and then raised by 28% (the median by which the solid metals' calculated surface energies exceed their liquids' measured surface tensions), and were 0.76 J/m² too high on average, most of all on nitrides, SiC and diamond, and their differences were worse than predicting none (1.04 against 0.54 J/m²). The dipole is unchecked. Where two metals' barriers were calculated to differ by 0.65 eV or more, the measured difference was typically a third of that, so a ranking of metals is the calculation's, and may not hold in real contacts. The 25 electron barriers that were calculated at 0.6 eV or less, with 1.5 eV or more for holes, were 0.5 eV too low on average. About a fifth of the library was added after this comparison: most of its magnets, ordered alloys and semimetals, every crystal of over 24 atoms, and those with Pr, Nd or a noble gas. Eleven electron barriers with those metals, seven of them Cr's, were then 0.77 eV off, or 0.43 without Cr on BN, which was 2.2 eV too low. Three more were stopped unfinished.", "properties": {"electron barrier": {"bar": "missed, with an error in a change of substrate of 0.63 eV, against a bar of 0.40 and 1.31 for predicting no change", "least_change_taken_as_resolved": "0.65 eV"}, "hole barrier": {"bar": "missed, with an error in a change of substrate of 0.80 eV, against a bar of 0.40 and 1.71 for predicting no change", "least_change_taken_as_resolved": "0.8 eV"}}, "failed": {"a barrier's change between two metals on one substrate": "an error of 0.44 eV, against a bar of 0.40 and 0.38 for predicting no change", "work of separation": "an error in a change of 1.04 J/m², against a bar of 0.45 and 0.54 for predicting no change"}}, "known_limit": "Against measurements of liquid metals on crystals with a gap, this method's works of separation did worse than predicting no change. They are those of ideal, clean faces, and can be many times the measured ones, above all on diamond, SiC and nitrides. Our DFT code often warns that a k-mesh, which is shifted off Γ, lacks the crystal's symmetry. For 107 bulk crystals with that warning, the HSE06 gaps were within 0.1 eV of VASP's. Its effect on the slabs is untested.", "warnings": ["Nothing tests how far the two crystals would react in time, or whether this interface could be grown. Other faces, endings or oxygen contents can give very different values."], "caution": "Some of these results are doubtful; see the notes after them.", "substrate": {"formula": "Sr2NI", "space_group": "R-3m", "lattice_lengths_A": [4.003, 4.003, 23.135], "face": "(10-11)", "cells_in_the_ending": 2, "outer_planes_before_relaxing": "I, Sr₂ at 0.8 Å, N₂ at 1.7 Å, Sr₂ at 2.7 Å", "on_the_relaxed_bare_face": "each element's outermost atom lies at a depth of 0.0 Å for I, 1.5 Å for Sr and 2.5 Å for N", "hse06_gap_eV": 2.8, "r2scan_rvv10_gap_without_spin_orbit_coupling_eV": 2.2, "spin_orbit_coupling_included": true, "bare_ionisation_energy_eV": 4.62, "bare_electron_affinity_eV": 1.82}, "film": {"formula": "LaMg", "space_group": "Pm-3m", "lattice_lengths_A": [3.963, 3.963, 3.963], "face": "(100)", "cells_in_the_ending": 1, "outer_planes_before_relaxing": "La, Mg at 2.0 Å", "on_the_relaxed_bare_face": "each element's outermost atom lies at a depth of 0.0 Å for La and 1.9 Å for Mg", "note": "The lattice lengths are the unstrained crystal's, and the bare levels the strained film's.", "bare_work_function_eV": 2.52}, "fit": "8 cells of LaMg(100) on 4 of Sr₂NI(10-11), with [001] along [1-210], in 124.9 Å² and 144 atoms; the film is strained by +1.0% and −1.6% in the plane and +0.4% along its normal", "values": {"electron_barrier_eV": 0.17, "hole_barrier_eV": 2.63, "work_of_separation_J_per_m2": 0.75, "shortest_distance_across_A": 2.36, "interface_dipole_eV": 0.53}, "standard_errors": {}, "definitions": {"electron_barrier_eV": "The substrate's conduction edge less the Fermi level.", "hole_barrier_eV": "The Fermi level less the substrate's valence edge.", "work_of_separation_J_per_m2": "The energy to part the interface into two relaxed slabs, with the film still strained.", "shortest_distance_across_A": "The shortest distance between an atom of the substrate and one of the film.", "interface_dipole_eV": "How far joining raises the film's levels against the substrate's, from where a common vacuum level puts them."}, "search": ["the learned potential PET-MAD, with D3's dispersion, relaxed 32 placings of 2 pairs of endings, and has a work of separation of 0.91 J/m² for this one", "Sr₂NI(10-11) is made neutral by a partly filled outer plane, and ends, before relaxing and in 2 cells of its face, in I, Sr₂ at 0.8 Å, N₂ at 1.7 Å, Sr₂ at 2.7 Å", "LaMg ends, before relaxing and in one cell of its face, in La, Mg at 2.0 Å"], "other_endings": ["in the same DFT with LaMg ending in Mg, La at 2.0 Å, which ranks 0.06 J/m² behind: electron barrier 0.43 eV, hole barrier 2.37 eV, dipole +1.25 eV and work of separation 0.68 J/m², with a bare work function of 3.50 eV for LaMg and Mg–N nearest across (its joined cell's furthest atom, of Mg, moved 1.50 Å; less sure, for a rearranged joined cell and a slab that may have changed form)"], "bonding": "shortest distance across 2.36 Å (La–N, the film's atom first); contacts within 1.17 times their covalent radii and 0.7 Å of both atoms' shortest: La–N 3.2 per nm² at 2.36–2.37 Å, La–I 3.2 per nm² at 3.13–3.80 Å, La–Sr 3.2 per nm² at 3.77–3.83 Å", "structure": {"cell_A": [[8.005, 0.0, 0.0], [-4.003, 15.596, 0.0], [0.0, 0.0, 46.08]], "symbols": "I Sr Sr N N Sr Sr I I Sr Sr N N Sr Sr I I Sr Sr N N Sr Sr I I Sr Sr N N Sr Sr I I Sr Sr N N Sr Sr I I Sr Sr N N Sr Sr I I Sr Sr N N Sr Sr I I Sr Sr N N Sr Sr I I Sr Sr N N Sr Sr I I Sr Sr N N Sr Sr I I Sr Sr N N Sr Sr I I Sr Sr N N Sr Sr I Mg La Mg La Mg La Mg La Mg La Mg La Mg La Mg La Mg La Mg La Mg La Mg La Mg La Mg La Mg La Mg La Mg La Mg La Mg La Mg La Mg La Mg La Mg La Mg La", "substrate_atoms": 96, "positions_from_the_learned_potential_A": [[0.0, 1.52, 6.85], [1.93, 3.89, 8.27], [6.09, 3.88, 8.26], [4.01, 5.04, 9.28], [-0.0, 5.08, 9.32], [6.0, 6.7, 9.93], [2.01, 6.63, 10.08], [2.02, 1.53, 10.65], [5.99, 1.53, 10.65], [4.03, 4.24, 11.63], [-0.02, 4.26, 11.65], [6.0, 5.77, 12.55], [2.0, 5.77, 12.54], [-0.0, 7.21, 13.45], [4.0, 7.21, 13.45], [4.0, 2.1, 14.22], [-0.0, 2.1, 14.22], [6.0, 4.79, 14.98], [2.0, 4.79, 14.98], [-0.0, 6.26, 15.93], [4.0, 6.26, 15.93], [2.0, 7.73, 16.88], [6.0, 7.73, 16.88], [6.0, 2.61, 17.64], [2.0, 2.61, 17.64], [0.0, 5.3, 18.41], [4.0, 5.3, 18.41], [2.0, 6.77, 19.36], [6.0, 6.77, 19.36], [6.0, 0.44, 20.31], [2.0, 0.44, 20.31], [-0.0, 3.13, 21.07], [4.0, 3.13, 21.07], [2.0, 5.81, 21.84], [6.0, 5.81, 21.84], [4.08, 7.31, 22.89], [0.07, 7.34, 22.85], [-0.16, 0.98, 23.68], [3.89, 0.96, 23.65], [2.11, 3.69, 24.49], [6.12, 3.75, 24.52], [4.17, 6.28, 25.43], [0.19, 6.43, 25.27], [7.69, 0.08, 26.4], [-0.27, 15.58, 26.37], [1.64, 1.6, 27.02], [5.56, 1.75, 26.99], [0.51, 4.53, 27.85], [-2.0, 9.32, 6.85], [-0.07, 11.68, 8.27], [4.09, 11.68, 8.26], [2.01, 12.84, 9.28], [-2.01, 12.88, 9.32], [4.0, 14.5, 9.93], [0.01, 14.43, 10.08], [0.02, 9.33, 10.65], [3.98, 9.33, 10.65], [2.03, 12.04, 11.63], [-2.03, 12.05, 11.65], [4.0, 13.56, 12.55], [-0.0, 13.56, 12.54], [-2.0, 15.01, 13.45], [2.0, 15.01, 13.45], [2.0, 9.9, 14.22], [-2.0, 9.9, 14.22], [4.0, 12.58, 14.98], [0.0, 12.58, 14.98], [-2.0, 14.05, 15.93], [2.0, 14.05, 15.93], [-0.0, 15.53, 16.88], [4.0, 15.53, 16.88], [4.0, 10.41, 17.64], [-0.0, 10.41, 17.64], [-2.0, 13.1, 18.41], [2.0, 13.1, 18.41], [0.0, 14.57, 19.36], [4.0, 14.57, 19.36], [4.0, 8.24, 20.31], [-0.0, 8.24, 20.31], [-2.0, 10.93, 21.07], [2.0, 10.93, 21.07], [0.0, 13.61, 21.84], [4.0, 13.61, 21.84], [1.92, 15.11, 22.89], [-2.09, 15.12, 22.86], [-1.9, 8.76, 23.66], [2.15, 8.77, 23.66], [-0.11, 11.52, 24.54], [3.89, 11.51, 24.48], [1.83, 14.11, 25.44], [-2.18, 14.19, 25.25], [-1.74, 7.79, 26.4], [2.28, 7.84, 26.38], [0.44, 9.52, 27.04], [4.39, 9.44, 26.98], [-2.61, 12.4, 27.89], [4.97, 5.42, 39.23], [2.96, 3.48, 37.25], [4.97, 5.43, 35.25], [2.93, 3.38, 33.02], [5.1, 5.66, 31.44], [3.21, 3.71, 29.83], [0.96, 5.42, 39.23], [6.97, 3.48, 37.25], [0.96, 5.43, 35.25], [6.88, 3.37, 33.26], [0.81, 5.65, 31.52], [7.06, 3.12, 30.28], [4.97, 9.32, 39.23], [2.96, 7.37, 37.25], [4.97, 9.33, 35.25], [2.98, 7.34, 33.39], [4.57, 8.89, 30.9], [2.45, 7.1, 28.65], [0.96, 9.32, 39.23], [-1.04, 7.37, 37.25], [0.96, 9.33, 35.25], [-1.11, 7.61, 33.26], [1.14, 8.85, 31.12], [-1.56, 7.02, 28.64], [-3.04, 13.22, 39.23], [2.96, 11.27, 37.25], [-3.04, 13.22, 35.25], [2.97, 11.21, 33.05], [-2.78, 13.42, 31.49], [2.71, 11.55, 29.85], [0.96, 13.22, 39.23], [-1.04, 11.27, 37.25], [0.96, 13.22, 35.25], [-1.01, 11.06, 33.22], [0.76, 13.47, 31.52], [-1.02, 10.94, 30.22], [0.96, 1.52, 39.23], [2.96, 15.17, 37.25], [0.96, 1.53, 35.25], [3.06, 15.3, 33.14], [1.54, 0.98, 30.84], [3.48, 15.0, 28.7], [4.97, 1.52, 39.23], [-1.04, 15.17, 37.25], [4.97, 1.53, 35.25], [-1.04, 15.23, 33.53], [4.8, 1.06, 31.11], [-0.39, 14.75, 28.6]], "relaxed_positions_A": [[0.0, 1.52, 6.85], [1.93, 3.89, 8.27], [6.09, 3.88, 8.26], [4.01, 5.04, 9.28], [-0.0, 5.08, 9.32], [6.0, 6.7, 9.93], [2.01, 6.63, 10.08], [2.02, 1.53, 10.65], [5.99, 1.53, 10.65], [4.03, 4.24, 11.63], [-0.02, 4.26, 11.65], [6.0, 5.77, 12.55], [2.0, 5.77, 12.54], [0.0, 7.21, 13.45], [4.0, 7.21, 13.45], [4.0, 2.1, 14.22], [0.0, 2.1, 14.22], [6.0, 4.79, 14.98], [2.0, 4.79, 14.98], [0.0, 6.26, 15.93], [4.0, 6.26, 15.93], [2.0, 7.73, 16.88], [6.0, 7.73, 16.88], [6.0, 2.61, 17.64], [2.0, 2.61, 17.64], [0.0, 5.3, 18.41], [4.0, 5.3, 18.41], [2.0, 6.77, 19.36], [6.0, 6.77, 19.36], [6.0, 0.44, 20.31], [2.0, 0.44, 20.31], [0.0, 3.13, 21.07], [4.0, 3.13, 21.07], [2.0, 5.81, 21.84], [6.0, 5.81, 21.84], [4.04, 7.31, 22.79], [0.04, 7.32, 22.78], [-0.11, 0.96, 23.7], [3.96, 0.94, 23.69], [2.07, 3.66, 24.44], [6.05, 3.71, 24.46], [4.11, 6.25, 25.48], [0.12, 6.42, 25.26], [7.84, 0.05, 26.3], [-0.16, 15.59, 26.28], [1.8, 1.63, 27.05], [5.73, 1.78, 27.08], [0.28, 4.41, 27.72], [-2.0, 9.32, 6.85], [-0.07, 11.68, 8.27], [4.09, 11.68, 8.26], [2.01, 12.84, 9.28], [-2.01, 12.88, 9.32], [4.0, 14.5, 9.93], [0.01, 14.43, 10.08], [0.02, 9.33, 10.65], [3.98, 9.33, 10.65], [2.03, 12.04, 11.63], [-2.03, 12.05, 11.65], [4.0, 13.56, 12.55], [-0.0, 13.56, 12.54], [-2.0, 15.01, 13.45], [2.0, 15.01, 13.45], [2.0, 9.9, 14.22], [-2.0, 9.9, 14.22], [4.0, 12.58, 14.98], [0.0, 12.58, 14.98], [-2.0, 14.05, 15.93], [2.0, 14.05, 15.93], [0.0, 15.53, 16.88], [4.0, 15.53, 16.88], [4.0, 10.41, 17.64], [0.0, 10.41, 17.64], [-2.0, 13.1, 18.41], [2.0, 13.1, 18.41], [0.0, 14.57, 19.36], [4.0, 14.57, 19.36], [4.0, 8.24, 20.31], [0.0, 8.24, 20.31], [-2.0, 10.93, 21.07], [2.0, 10.93, 21.07], [0.0, 13.61, 21.84], [4.0, 13.61, 21.84], [1.96, 15.11, 22.78], [-2.04, 15.11, 22.78], [-1.96, 8.74, 23.7], [2.1, 8.75, 23.69], [-0.05, 11.49, 24.47], [3.92, 11.48, 24.44], [1.89, 14.09, 25.48], [-2.12, 14.19, 25.24], [-1.84, 7.8, 26.29], [2.15, 7.83, 26.29], [0.26, 9.56, 27.09], [4.22, 9.44, 27.02], [-2.33, 12.25, 27.74], [4.99, 5.26, 39.55], [2.98, 3.32, 37.57], [4.99, 5.27, 35.57], [3.01, 3.23, 33.34], [5.02, 5.58, 31.66], [3.2, 3.55, 29.98], [0.98, 5.26, 39.55], [6.99, 3.32, 37.57], [0.98, 5.27, 35.57], [6.96, 3.24, 33.47], [0.98, 5.54, 31.7], [7.05, 3.24, 30.35], [4.99, 9.16, 39.55], [2.98, 7.22, 37.57], [4.99, 9.17, 35.57], [2.99, 7.26, 33.68], [4.65, 8.77, 31.12], [2.25, 7.02, 28.51], [0.98, 9.16, 39.55], [-1.02, 7.22, 37.57], [0.98, 9.17, 35.57], [-1.06, 7.34, 33.57], [1.03, 8.73, 31.3], [-1.72, 7.02, 28.52], [-3.02, 13.06, 39.55], [2.98, 11.12, 37.57], [-3.02, 13.07, 35.57], [2.94, 11.06, 33.34], [-2.95, 13.32, 31.69], [2.75, 11.34, 30.0], [0.98, 13.06, 39.55], [-1.02, 11.12, 37.57], [0.98, 13.07, 35.57], [-1.02, 10.99, 33.46], [0.9, 13.39, 31.7], [-1.02, 11.07, 30.33], [0.98, 1.36, 39.55], [2.98, 15.01, 37.57], [0.98, 1.37, 35.57], [3.05, 15.14, 33.54], [1.38, 0.92, 31.09], [3.7, 14.86, 28.52], [4.99, 1.36, 39.55], [-1.02, 15.01, 37.57], [4.99, 1.37, 35.57], [-1.02, 15.06, 33.71], [4.92, 0.95, 31.3], [-0.24, 14.79, 28.51]], "largest_force_eV_per_A": 0.053}, "notes_on_the_results": {"warnings": ["The slab of Sr₂NI carries a field, by which its levels are put 0.15 eV lower at the interface than in its middle. The values are less sure for that.", "Sr₂NI's bare levels, and so the dipole, are those of its partly filled plane, and may be far from a real surface's. So may the line-up, where the crystals hardly bond.", "The joined cell has rearranged, moving an atom of La in LaMg by 1.4 Å, and another search could end elsewhere.", "In the joined cell, through much of the slab of LaMg, some distances between neighbours have changed by about 0.6 Å beyond any strain, so it may no longer have the structure that is named."]}, "run_times": ["structure search with the learned potential PET-MAD and D3 (144 atoms): 226 s on 16 vCPUs (AMD EPYC).", "r²SCAN+rVV10 potentials and edges of a bulk crystal in our DFT code (4 atoms): 5 s on 16 vCPUs (AMD EPYC).", "HSE06 band edges of a bulk crystal in our DFT code (4 atoms): 7 s on 16 vCPUs (AMD EPYC).", "r²SCAN+rVV10 relaxation of a slab in our DFT code, 3 runs (96 to 144 atoms): 151 to 768 s each on 16 vCPUs (AMD EPYC).", "r²SCAN+rVV10 single point of a slab in our DFT code, 2 runs (96 to 144 atoms): 156 to 380 s each on 16 vCPUs (AMD EPYC, Intel Xeon).", "r²SCAN+rVV10 relaxation of a slab in our DFT code, 2 runs (48 atoms): 92 to 212 s each on 16 vCPUs (AMD EPYC).", "r²SCAN+rVV10 single point of a slab in our DFT code, 3 runs (48 to 144 atoms): 116 to 2,007 s each on 16 vCPUs (AMD EPYC)."]}